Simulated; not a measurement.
{"series": "Pairs of an interstitial H with a defect on a site of P in zinc-blende InP, at the charge +2", "what_changes": "the partner", "about": "These values are gathered from the members' own records, and the series may have further members that aren't given here. A pair of members is compared in the methods that have both. The methods disagree on it if two put it in opposite orders, each by more than any stated margin, and it's otherwise too close to tell if one is within that margin. Signs are counted likewise. A percentage is null where the mean size is within the margin. Agreement between methods doesn't show that they're right.", "quantities": [{"quantity": "the relaxation volume with the Fermi level tied to the conduction band's edge, in Å³", "methods_and_checks": ["Plane-wave PAW DFT, from supercells' stresses, with each method on its own lattice. Against measurements, and as a share of their mean size, HSE06 missed the volumes of 12 dopants in Si, Ge, GaAs and diamond by 20% on average, the pressure shifts of 16 levels in Si, Ge, GaAs and InP by 19%, and the traceless dipoles of 6 defects in Si and diamond by 26%, with every clear sign right. Most of those levels' shifts are largely the band's own. No other host was checked, and so no oxide or nitride."], "members": [{"member": "O on a site of P", "HSE06": 41.3, "DD-r²SCAN": 39.6, "r²SCAN": 39.0}, {"member": "S on a site of P", "note": "In the search this pair lay above its separated parts at every Fermi level, so it isn't bound, and would last only while they can't move.", "HSE06": 46.7, "DD-r²SCAN": 45.8, "r²SCAN": 45.7}, {"member": "Se on a site of P", "note": "In the search this pair lay above its separated parts at every Fermi level, so it isn't bound, and would last only while they can't move.", "HSE06": 52.5, "DD-r²SCAN": 51.5, "r²SCAN": 51.5}, {"member": "a vacancy of P", "HSE06": 42.1, "DD-r²SCAN": 40.4, "r²SCAN": 39.8}], "agreement": {"margin": 0.7, "all methods": {"on_each_member's_sign": {"agree": 4, "disagree": 0}, "on_each_pair's_order": {"agree": 6, "disagree": 0}}, "DD-r²SCAN against HSE06": {"on_each_member's_sign": {"agree": 4, "disagree": 0}, "on_each_pair's_order": {"agree": 6, "disagree": 0}, "mean_difference": -1.33, "mean_absolute_difference_as_percent_of_the_mean_size": 2.9, "mean_absolute_difference_in_changes_between_members_as_percent_of_their_mean_size": 8.1}, "r²SCAN against HSE06": {"on_each_member's_sign": {"agree": 4, "disagree": 0}, "on_each_pair's_order": {"agree": 6, "disagree": 0}, "mean_difference": -1.65, "mean_absolute_difference_as_percent_of_the_mean_size": 3.6, "mean_absolute_difference_in_changes_between_members_as_percent_of_their_mean_size": 13.6}}}]}